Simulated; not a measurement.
{"formula": "Ba4HfIr3O12", "space_group": "R-3m", "property": "Bader charges", "method": {"name": "r²SCAN, with Bader's analysis of the density", "program": "our DFT code", "known_error": "In our tests on over 100 crystals, our DFT code's and VASP's mean charges of an element differed by 0.01 e in the median, and by about 0.3 e at most, in perchlorates, where our DFT code's match a calculation with all the electrons."}, "notes": ["Sites are numbered by element in the order of the structure's list, and are given only where an element's atoms differ by 0.05 e or more.", "A Bader charge is not an oxidation state: in a salt it's usually smaller, and in an alloy it also counts how the atoms share the space.", "Our own script averages the atoms' charges, and gives any maximum of the density on a bond between two like atoms of a non-metal or metalloid to those atoms.", "Electrons between the atoms, as in an electride, count as an atom's unless the density has a maximum there.", "The values leave out spin–orbit coupling.", "The remaining notes are on the crystal's structure and ground state.", "Without a U, r²SCAN can turn an insulating oxide or halide with moments into a metal.", "r²SCAN can give a metal moments that are too large, or that the real one lacks, and can choose the wrong order."], "values": {"mean_charges_e": {"Ba": 1.62, "Hf": 2.65, "Ir": 1.66, "O": -1.18}, "charges_of_unlike_sites_e": {"Ir1": 1.61, "Ir2": 1.68, "O1": -1.09, "O2": -1.26}, "mean_basin_volumes_Å3": {"Ba": 22.1, "Hf": 9.7, "Ir": 11.6, "O": 12.3}}, "structure": {"cell": {"a": 5.809, "c": 28.84}, "sites": [["Ba", "6c", 0, 0, 0.1285], ["Ba", "6c", 0, 0, 0.2867], ["Hf", "3a", 0, 0, 0], ["Ir", "3b", 0, 0, 0.5], ["Ir", "6c", 0, 0, 0.4128], ["O", "18h", 0.1586, 0.8414, 0.4569], ["O", "18h", 0.1644, 0.8356, 0.626]], "relaxed_in": "r²SCAN", "starting_structure": "a guess, made by putting other elements into another crystal's structure, and relaxing or resizing it with learned potentials"}, "ground_state": {"method": "r²SCAN", "program": "our DFT code", "energy_above_hull_meV_per_atom": 0, "magnetic_order": "ferromagnetic", "kind_of_order_is_decided_in_this_method": false}, "notes_on_the_results": {"notes": ["The remaining notes are on the crystal's structure and ground state.", "The ground state's Fermi level lies about 0.2 eV below a gap of about 0.3 eV, with 1 hole between them for every 20 atoms."]}, "run_times": {"this_property": ["Our DFT code, r²SCAN single point with Bader charges (20 atoms, 392 k-points, spin-polarised): 47 s on 16 vCPUs (AMD EPYC)."]}}